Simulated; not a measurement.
{"formula": "Cs3Sc(AsO4)2", "space_group": "P-3m1", "property": "orbital make-up of the electronic states", "method": {"name": "r²SCAN, with Löwdin's projections of the states", "program": "our DFT code", "known_error": "In our tests on 61 crystals, our DFT code and VASP agreed within 0.05 eV on a centre and 1 point on a share nine times in ten, but another choice of orbitals often changes a share by 10 to 60% of itself, and typically moves a centre by 0.1 eV, or by 0.3 for an early metal's d and 0.7 for a metal's p."}, "notes": ["Our DFT code projects the states on free atoms' orbitals, made orthogonal by Löwdin's method, and our own script averages over energy, so counts and shares are approximate.", "A shell's centre is the mean energy of the middle 80% of its filled states, over all its element's atoms, and its marks are the means around their 10% and 90% points. Its count includes its share of the bonds, so a formally empty shell has one too.", "What a shell has below the lowest energy that is counted, as in the 2s bands of N, O and F, is left out, so its count can be short.", "Energies are from the valence-band top, and states are counted down to −12 eV, or −17 for Cs 5p and As 4s. A shell may have gaps between its marks, so its centre is a mean and needn't be a level. Weight in a distant band can pull a mark far out, and the centre too.", "The shares of the highest filled and the lowest empty state are means over any states that are degenerate with them. Those within 0.3 eV can differ, since a flatter band nearby can outweigh that state.", "The rest of the states lies in shells that aren't named, such as most elements' outer s, or in no orbital, as between the atoms. Most metals' empty p shells aren't projected on, so their neighbours' counts and shares take in part of that weight.", "The empty d shell of Cs isn't projected on, so the other atoms' shares take in part of that weight.", "The d shell of Sc is wide enough to take in part of the neighbours' states, so its weight in the filled states can be too high.", "These states are calculated without spin–orbit coupling, which would split Cs 5p.", "The remaining notes are on the crystal's structure and ground state.", "The gap in r²SCAN is typically 20 to 30% too narrow, by our tests."], "values": {"filled_shells": {"Cs 5p": {"electrons_per_atom": 5.9, "centre_eV": -6.45, "lower_mark_eV": -7.1, "upper_mark_eV": -5.1}, "Sc 3d": {"electrons_per_atom": 1.2, "centre_eV": -2.87, "lower_mark_eV": -6.4, "upper_mark_eV": -1.0}, "As 4s": {"electrons_per_atom": 0.5, "centre_eV": -7.96, "lower_mark_eV": -8.2, "upper_mark_eV": -7.4}, "As 4p": {"electrons_per_atom": 1.2, "centre_eV": -4.28, "lower_mark_eV": -6.1, "upper_mark_eV": -2.4}, "O 2p": {"electrons_per_atom": 5.1, "centre_eV": -1.81, "lower_mark_eV": -5.3, "upper_mark_eV": -0.2}}, "shares_within_0.3_eV_of_the_valence_band_top_percent": {"O 2p": 98, "the rest": 2}, "shares_within_0.3_eV_of_the_conduction_band_bottom_percent": {"Sc 3d": 53, "O 2p": 9, "As 4s": 8, "As 4p": 7, "the rest": 22}, "shares_of_the_highest_filled_state_percent": {"O 2p": 98, "the rest": 1}, "shares_of_the_lowest_empty_state_percent": {"Sc 3d": 41, "As 4s": 10, "O 2p": 9, "As 4p": 7, "the rest": 34}}, "structure": {"cell": {"a": 5.802, "c": 8.602}, "sites": [["Cs", "1a", 0, 0, 0], ["Cs", "2d", "1/3", "2/3", 0.2344], ["Sc", "1b", 0, 0, 0.5], ["As", "2d", "1/3", "2/3", 0.7013], ["O", "2d", "1/3", "2/3", 0.8956], ["O", "6i", 0.1729, 0.8271, 0.6394]], "relaxed_in": "r²SCAN", "starting_structure": "a guess, made by putting other elements into another crystal's structure, and relaxing or resizing it with learned potentials"}, "ground_state": {"method": "r²SCAN", "program": "our DFT code", "energy_above_hull_meV_per_atom": 0, "magnetic_order": "none"}, "notes_on_the_results": {"notes": ["The highest energy at which Cs 5p holds most of the states is −5.86 eV, and the next band begins 0.75 eV above that."]}, "run_times": {"this_property": ["Our DFT code, r²SCAN single point with density of states (14 atoms, 75 k-points, 847-point k-mesh for the density of states): 14 s on 16 vCPUs (Intel Xeon)."]}}